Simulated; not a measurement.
{"material": "F-43m GaP(110) on P4₂/mnm SnO₂(110)", "family": "junctions of semiconductors and insulators", "design": {"substrate": "SnO2", "film": "GaP", "fit": 1}, "method": "One abrupt interface between two stoichiometric slabs in vacuum, at 0 K, with the film strained to the substrate. Indices are on the axes of each space group's standard setting. Each crystal was relaxed beforehand in r²SCAN+rVV10 in VASP. The learned potential PET-MAD ranked its faces and endings, and with D3 chose the arrangement, and but for magnetic metals and some other magnets set the film's thinning and inner displacements and each slab's far face, which DFT holds as they are. r²SCAN+rVV10 in our DFT code (PAW, 480 eV, dipole correction) relaxed up to 6 Å on each side of the interface, and the same atoms of each slab alone, for up to three pairs of endings. The values are those of the pair with the highest work of separation less the cost of its two cuts, which is the potential's less what the bare slabs gain in DFT. Band edges are those of the unstrained bulk crystals in HSE06, plus any spin–orbit shift from r²SCAN in VASP, lined up by the atoms' potentials in each slab's middle, and followed to the interface along any field there.", "check_against_measurements": {"summary": "The valence offsets were compared with published measurements on 103 pairs, whatever face was measured, and the conduction offsets on 40, many of them derived from measured gaps. They were 0.91 and 0.93 eV off (root mean square). Half of the valence offsets were within 0.38 eV, but 19 missed by over 1 eV, and the worst by 3.9 eV. Sorted afterwards, those with a face that is said to be made neutral by a partly filled plane, or with a warning of a field, did no better than predicting no change, and those with a gap of over 6 eV were about 1.2 eV off. The work and the dipole are unchecked. About a fifth of the library was added after this comparison: most of its magnets, ordered alloys and semimetals, every crystal of over 24 atoms, and those with Pr, Nd or a noble gas.", "properties": {"valence offset": {"bar": "missed, with a mean error in a change of 0.92 eV, against a bar of 0.35 and 1.76 for predicting no change", "least_change_taken_as_resolved": "0.95 eV"}, "conduction offset": {"bar": "missed, with a mean error in a change of 0.70 eV, against a bar of 0.35 and 1.42 for predicting no change", "least_change_taken_as_resolved": "0.95 eV"}}}, "known_limit": "Our DFT code often warns that a k-mesh, which is shifted off Γ, lacks the crystal's symmetry. For 107 bulk crystals with that warning, the HSE06 gaps were within 0.1 eV of VASP's. Its effect on the slabs is untested.", "warnings": ["Nothing tests how far the two crystals would react in time, or whether this interface could be grown. Other faces, endings or oxygen contents can give very different values."], "caution": "Some of these results are doubtful; see the notes after them.", "substrate": {"formula": "SnO2", "space_group": "P4_2/mnm", "lattice_lengths_A": [4.752, 4.752, 3.205], "face": "(110)", "cells_in_the_ending": 1, "outer_planes_before_relaxing": "O, Sn₂O₂ at 1.3 Å, O at 2.6 Å", "on_the_relaxed_bare_face": "each element's outermost atom lies at a depth of 0.0 Å for O and 1.2 Å for Sn", "hse06_gap_eV": 2.85, "r2scan_rvv10_gap_without_spin_orbit_coupling_eV": 1.75, "spin_orbit_coupling_included": true, "bare_ionisation_energy_eV": 9.12, "bare_electron_affinity_eV": 6.27}, "film": {"formula": "GaP", "space_group": "F-43m", "lattice_lengths_A": [5.434, 5.434, 5.434], "face": "(110)", "cells_in_the_ending": 1, "outer_planes_before_relaxing": "GaP, GaP at 1.9 Å", "on_the_relaxed_bare_face": "each element's outermost atom lies at a depth of 0.0 Å for P and 0.6 Å for Ga", "note": "The lattice lengths are the unstrained crystal's, and the bare levels the strained film's.", "hse06_gap_eV": 2.21, "r2scan_rvv10_gap_without_spin_orbit_coupling_eV": 1.79, "spin_orbit_coupling_included": true, "bare_ionisation_energy_eV": 5.78, "bare_electron_affinity_eV": 3.57}, "fit": "3 cells of GaP(110) on 3 of SnO₂(110), with [1-1-2] along [1-10], in 64.6 Å² and 168 atoms; the film is strained by +2.1% and +1.0% in the plane and −0.6% along its normal", "values": {"valence_offset_eV": 2.48, "conduction_offset_eV": 1.84, "work_of_separation_J_per_m2": 1.51, "shortest_distance_across_A": 1.67, "interface_dipole_eV": -0.86, "alignment": "staggered (type II), with the lower conduction edge in SnO₂ and the higher valence edge in GaP"}, "standard_errors": {"valence_offset_eV": 0.2, "conduction_offset_eV": 0.2, "interface_dipole_eV": 0.2}, "definitions": {"valence_offset_eV": "The film's valence edge less the substrate's.", "conduction_offset_eV": "The film's conduction edge less the substrate's.", "work_of_separation_J_per_m2": "The energy to part the interface into two relaxed slabs, with the film still strained.", "shortest_distance_across_A": "The shortest distance between an atom of the substrate and one of the film.", "interface_dipole_eV": "How far joining raises the film's levels against the substrate's, from where a common vacuum level puts them.", "standard_errors": "Rough allowances for tied endings, a field in a slab, charge in r²SCAN's bands or a semimetal's gap on the k-mesh. They aren't statistical, and leave out the method's own error."}, "search": ["the learned potential PET-MAD, with D3's dispersion, relaxed 32 placings, and has a work of separation of 1.42 J/m² for this one", "SnO₂ ends, before relaxing and in one cell of its face, in O, Sn₂O₂ at 1.3 Å, O at 2.6 Å", "GaP ends, before relaxing and in one cell of its face, in GaP, GaP at 1.9 Å"], "other_endings": [], "bonding": "shortest distance across 1.67 Å (P–O, the film's atom first); contacts within 1.17 times their covalent radii and 0.7 Å of both atoms' shortest: P–O 1.5 per nm² at 1.67 Å, Ga–O 3.1 per nm² at 1.87–1.97 Å, Ga–Sn 1.5 per nm² at 2.65 Å, P–Sn 1.5 per nm² at 2.66 Å", "structure": {"cell_A": [[0.0, 6.72, 0.0], [-9.614, 0.0, 0.0], [0.0, 0.0, 51.2]], "symbols": "O Sn Sn O O O O Sn Sn O O O O Sn Sn O O O O Sn Sn O O O O Sn Sn O O O O Sn Sn O O O O Sn Sn O O O O Sn Sn O O O O Sn Sn O O O O Sn Sn O O O O Sn Sn O O O O Sn Sn O O O O Sn Sn O O O O Sn Sn O O O O Sn Sn O O O O Sn Sn O O O O Sn Sn O O O O Sn Sn O O O Ga P Ga P Ga P Ga P Ga P Ga P Ga P Ga P Ga P Ga P Ga P Ga P Ga P Ga P Ga P Ga P Ga P Ga P Ga P Ga P Ga P Ga P Ga P Ga P Ga P Ga P Ga P Ga P Ga P Ga P", "substrate_atoms": 108, "positions_from_the_learned_potential_A": [[-6.41, 0.0, 6.51], [-6.41, 3.36, 7.95], [-4.81, 6.72, 7.68], [-4.81, 2.11, 7.68], [-4.81, 4.6, 7.68], [-6.41, 6.72, 9.12], [-6.41, 3.36, 9.94], [-6.41, 6.72, 11.17], [-4.81, 3.36, 11.26], [-4.81, 5.4, 11.22], [-4.81, 1.31, 11.22], [-6.41, 3.36, 12.52], [-6.41, 0.0, 13.27], [-6.41, 3.36, 14.57], [-4.81, 0.0, 14.57], [-4.81, 2.05, 14.57], [-4.81, 4.67, 14.57], [-6.41, 0.0, 15.88], [-6.41, 3.36, 16.63], [-6.41, 0.0, 17.93], [-4.81, 3.36, 17.93], [-4.81, 5.41, 17.93], [-4.81, 1.31, 17.93], [-6.41, 3.36, 19.24], [-6.41, 0.0, 19.99], [-6.4, 3.36, 21.24], [-4.8, 0.0, 21.28], [-4.8, 2.06, 21.29], [-4.81, 4.67, 21.28], [-6.4, 0.02, 22.6], [-6.36, 3.34, 23.27], [-6.4, 0.1, 24.64], [-4.81, 3.39, 24.61], [-4.85, 5.44, 24.7], [-4.76, 1.32, 24.59], [-6.46, 3.65, 25.81], [-3.21, 0.0, 6.51], [-3.21, 3.36, 7.95], [-1.6, 6.72, 7.68], [-1.6, 2.11, 7.68], [-1.6, 4.6, 7.68], [-3.2, 6.72, 9.12], [-3.21, 3.36, 9.94], [-3.2, 6.72, 11.17], [-1.6, 3.36, 11.26], [-1.6, 5.4, 11.22], [-1.6, 1.31, 11.22], [-3.2, 3.36, 12.52], [-3.2, 0.0, 13.27], [-3.2, 3.36, 14.57], [-1.6, 0.0, 14.57], [-1.6, 2.05, 14.57], [-1.6, 4.67, 14.57], [-3.2, 0.0, 15.88], [-3.2, 3.36, 16.63], [-3.2, 0.0, 17.93], [-1.6, 3.36, 17.93], [-1.6, 5.41, 17.93], [-1.6, 1.31, 17.93], [-3.2, 3.36, 19.24], [-3.2, 0.0, 19.99], [-3.21, 3.37, 21.26], [-1.6, 6.72, 21.3], [-1.61, 2.06, 21.33], [-1.6, 4.66, 21.3], [-3.21, 6.69, 22.61], [-3.24, 3.41, 23.34], [-3.19, 6.63, 24.66], [-1.67, 3.31, 24.63], [-1.59, 5.32, 24.58], [-1.64, 1.29, 24.63], [-3.29, 3.15, 26.02], [-0.0, 0.0, 6.51], [-0.0, 3.36, 7.95], [-8.01, 6.72, 7.68], [-8.01, 2.11, 7.68], [-8.01, 4.6, 7.68], [-9.61, 6.72, 9.12], [-0.0, 3.36, 9.94], [-0.0, 6.72, 11.17], [-8.01, 3.36, 11.26], [-8.01, 5.4, 11.22], [-8.01, 1.31, 11.22], [0.0, 3.36, 12.52], [0.0, 0.0, 13.27], [0.0, 3.36, 14.57], [-8.01, 0.0, 14.57], [-8.01, 2.05, 14.57], [-8.01, 4.67, 14.57], [0.0, 0.0, 15.88], [0.0, 3.36, 16.63], [0.0, 0.0, 17.93], [-8.01, 3.36, 17.93], [-8.01, 5.41, 17.93], [-8.01, 1.31, 17.93], [0.0, 3.36, 19.24], [0.0, 0.0, 19.99], [-0.01, 3.35, 21.26], [-8.02, 6.72, 21.3], [-8.02, 2.06, 21.32], [-8.02, 4.66, 21.35], [-9.61, 0.02, 22.64], [-0.05, 3.34, 23.36], [-9.6, 0.02, 24.72], [-7.99, 3.43, 24.46], [-7.96, 5.47, 24.61], [-7.99, 1.39, 24.63], [-9.57, 3.33, 25.98], [-0.65, 2.47, 44.1], [-9.31, 0.43, 44.69], [-0.42, 6.13, 42.67], [-9.22, 3.91, 42.6], [-0.43, 2.77, 40.67], [-9.24, 0.53, 40.71], [-0.42, 6.14, 38.79], [-9.22, 3.91, 38.79], [-0.42, 2.78, 36.88], [-9.22, 0.55, 36.88], [-0.42, 6.14, 34.97], [-9.22, 3.91, 34.97], [-0.42, 2.78, 33.06], [-9.22, 0.55, 33.06], [-0.45, 6.14, 31.15], [-9.21, 3.91, 31.15], [-0.48, 2.75, 29.27], [-9.21, 0.55, 29.29], [-0.38, 6.32, 27.29], [-9.24, 4.0, 27.45], [-3.85, 4.71, 44.1], [-2.9, 2.67, 44.69], [-3.63, 1.65, 42.67], [-2.81, 6.15, 42.6], [-3.64, 5.01, 40.67], [-2.83, 2.77, 40.71], [-3.63, 1.66, 38.79], [-2.81, 6.15, 38.79], [-3.63, 5.02, 36.88], [-2.81, 2.79, 36.88], [-3.63, 1.66, 34.97], [-2.81, 6.15, 34.97], [-3.63, 5.02, 33.06], [-2.81, 2.79, 33.06], [-3.64, 1.69, 31.15], [-2.84, 6.19, 31.13], [-3.63, 5.15, 29.12], [-2.83, 2.93, 29.31], [-3.7, 1.87, 27.45], [-2.77, 6.44, 27.27], [-7.06, 0.23, 44.1], [-6.1, 4.91, 44.69], [-6.83, 3.89, 42.67], [-6.02, 1.67, 42.6], [-6.84, 0.53, 40.67], [-6.03, 5.01, 40.71], [-6.83, 3.9, 38.79], [-6.02, 1.67, 38.79], [-6.83, 0.54, 36.88], [-6.02, 5.03, 36.88], [-6.83, 3.9, 34.97], [-6.02, 1.67, 34.97], [-6.83, 0.54, 33.06], [-6.02, 5.03, 33.06], [-6.81, 3.83, 31.18], [-6.02, 1.6, 31.16], [-6.83, 0.37, 29.31], [-6.0, 4.88, 29.25], [-6.9, 3.44, 27.61], [-6.04, 1.27, 27.37]], "relaxed_positions_A": [[-6.41, 0.0, 6.51], [-6.41, 3.36, 7.95], [-4.81, 6.72, 7.68], [-4.81, 2.11, 7.68], [-4.81, 4.6, 7.68], [-6.41, 6.72, 9.12], [-6.41, 3.36, 9.94], [-6.41, 6.72, 11.17], [-4.81, 3.36, 11.26], [-4.81, 5.4, 11.22], [-4.81, 1.31, 11.22], [-6.41, 3.36, 12.52], [-6.41, 0.0, 13.27], [-6.41, 3.36, 14.57], [-4.81, 0.0, 14.57], [-4.81, 2.05, 14.57], [-4.81, 4.67, 14.57], [-6.41, 0.0, 15.88], [-6.41, 3.36, 16.63], [-6.41, 0.0, 17.93], [-4.81, 3.36, 17.93], [-4.81, 5.41, 17.93], [-4.81, 1.31, 17.93], [-6.41, 3.36, 19.24], [-6.41, 0.0, 19.99], [-6.4, 3.36, 21.25], [-4.8, 0.01, 21.29], [-4.79, 2.06, 21.26], [-4.81, 4.67, 21.26], [-6.4, 0.03, 22.6], [-6.36, 3.34, 23.27], [-6.39, 0.1, 24.67], [-4.81, 3.38, 24.62], [-4.84, 5.44, 24.68], [-4.75, 1.32, 24.58], [-6.46, 3.65, 25.81], [-3.21, 0.0, 6.51], [-3.21, 3.36, 7.95], [-1.6, 6.72, 7.68], [-1.6, 2.11, 7.68], [-1.6, 4.6, 7.68], [-3.2, 6.72, 9.12], [-3.21, 3.36, 9.94], [-3.2, 6.72, 11.17], [-1.6, 3.36, 11.26], [-1.6, 5.4, 11.22], [-1.6, 1.31, 11.22], [-3.2, 3.36, 12.52], [-3.2, 0.0, 13.27], [-3.2, 3.36, 14.57], [-1.6, 0.0, 14.57], [-1.6, 2.05, 14.57], [-1.6, 4.67, 14.57], [-3.2, 0.0, 15.88], [-3.2, 3.36, 16.63], [-3.2, 0.0, 17.93], [-1.6, 3.36, 17.93], [-1.6, 5.41, 17.93], [-1.6, 1.31, 17.93], [-3.2, 3.36, 19.24], [-3.2, 0.0, 19.99], [-3.21, 3.37, 21.27], [-1.6, 6.72, 21.31], [-1.61, 2.06, 21.31], [-1.6, 4.67, 21.28], [-3.21, 6.69, 22.6], [-3.24, 3.41, 23.33], [-3.19, 6.63, 24.66], [-1.68, 3.32, 24.63], [-1.6, 5.32, 24.55], [-1.65, 1.31, 24.61], [-3.29, 3.14, 26.02], [-0.0, 0.0, 6.51], [-0.0, 3.36, 7.95], [-8.01, 6.72, 7.68], [-8.01, 2.11, 7.68], [-8.01, 4.6, 7.68], [-9.61, 6.72, 9.12], [-0.0, 3.36, 9.94], [-0.0, 6.72, 11.17], [-8.01, 3.36, 11.26], [-8.01, 5.4, 11.22], [-8.01, 1.31, 11.22], [0.0, 3.36, 12.52], [0.0, 0.0, 13.27], [0.0, 3.36, 14.57], [-8.01, 0.0, 14.57], [-8.01, 2.05, 14.57], [-8.01, 4.67, 14.57], [0.0, 0.0, 15.88], [0.0, 3.36, 16.63], [0.0, 0.0, 17.93], [-8.01, 3.36, 17.93], [-8.01, 5.41, 17.93], [-8.01, 1.31, 17.93], [0.0, 3.36, 19.24], [0.0, 0.0, 19.99], [-0.01, 3.36, 21.28], [-8.02, 6.72, 21.32], [-8.02, 2.06, 21.29], [-8.02, 4.66, 21.33], [-9.61, 0.02, 22.64], [-0.04, 3.34, 23.34], [-9.59, 0.04, 24.75], [-7.99, 3.43, 24.46], [-7.95, 5.47, 24.59], [-7.98, 1.4, 24.61], [-9.59, 3.31, 25.97], [-0.67, 2.43, 44.12], [-9.33, 0.39, 44.7], [-0.45, 6.1, 42.68], [-9.25, 3.87, 42.61], [-0.46, 2.73, 40.69], [-9.26, 0.49, 40.72], [-0.45, 6.1, 38.8], [-9.25, 3.87, 38.8], [-0.45, 2.74, 36.89], [-9.25, 0.51, 36.89], [-0.45, 6.1, 34.98], [-9.25, 3.87, 34.98], [-0.45, 2.74, 33.07], [-9.25, 0.51, 33.07], [-0.47, 6.11, 31.16], [-9.24, 3.88, 31.16], [-0.49, 2.72, 29.28], [-9.23, 0.52, 29.28], [-0.41, 6.26, 27.31], [-9.25, 3.96, 27.46], [-3.88, 4.67, 44.12], [-2.93, 2.63, 44.7], [-3.65, 1.62, 42.68], [-2.84, 6.11, 42.61], [-3.66, 4.97, 40.69], [-2.85, 2.73, 40.72], [-3.66, 1.62, 38.8], [-2.84, 6.11, 38.8], [-3.66, 4.98, 36.89], [-2.84, 2.75, 36.89], [-3.66, 1.62, 34.98], [-2.84, 6.11, 34.98], [-3.66, 4.98, 33.07], [-2.84, 2.75, 33.07], [-3.66, 1.66, 31.17], [-2.85, 6.15, 31.14], [-3.65, 5.13, 29.14], [-2.85, 2.9, 29.32], [-3.71, 1.84, 27.44], [-2.8, 6.4, 27.28], [-7.08, 0.19, 44.12], [-6.13, 4.87, 44.7], [-6.86, 3.86, 42.68], [-6.04, 1.63, 42.61], [-6.87, 0.49, 40.69], [-6.06, 4.97, 40.72], [-6.86, 3.86, 38.8], [-6.04, 1.63, 38.8], [-6.86, 0.5, 36.89], [-6.04, 4.99, 36.89], [-6.86, 3.86, 34.98], [-6.04, 1.63, 34.98], [-6.86, 0.5, 33.07], [-6.04, 4.99, 33.07], [-6.84, 3.8, 31.2], [-6.04, 1.57, 31.17], [-6.85, 0.33, 29.31], [-6.02, 4.85, 29.26], [-6.91, 3.41, 27.61], [-6.04, 1.23, 27.36]], "largest_force_eV_per_A": 0.05}, "notes_on_the_results": {"warnings": ["In r²SCAN's narrower gaps the two crystals' bands overlap, so charge that passes between them may make the offsets too small."]}, "run_times": ["structure search with the learned potential PET-MAD and D3 (168 atoms): 237 s on 16 vCPUs (AMD EPYC).", "r²SCAN+rVV10 potentials and edges of a bulk crystal in our DFT code, 2 runs (2 to 6 atoms): 3 to 6 s each on 16 vCPUs (AMD EPYC, Intel Xeon).", "HSE06 band edges of a bulk crystal in our DFT code, 2 runs (2 to 6 atoms): 5 to 8 s each on 16 vCPUs (AMD EPYC, Intel Xeon).", "r²SCAN+rVV10 relaxation of a slab in our DFT code, 3 runs (60 to 168 atoms): 32 to 1,180 s each on 16 vCPUs (AMD EPYC, Intel Xeon).", "r²SCAN+rVV10 single point of a slab in our DFT code, 3 runs (60 to 168 atoms): 19 to 155 s each on 16 vCPUs (AMD EPYC)."]}